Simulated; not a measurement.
{"material": "P-3m1 SrMg₂Sb₂(10-11) on P2₁/c La₂SiO₅(010)", "family": "junctions of semiconductors and insulators", "design": {"substrate": "La2SiO5", "film": "SrMg2Sb2", "fit": 1}, "method": "One abrupt interface between two stoichiometric slabs in vacuum, at 0 K, with the film strained to the substrate. Indices are on the axes of each space group's standard setting. Each crystal was relaxed beforehand in r²SCAN+rVV10 in VASP. The learned potential PET-MAD ranked its faces and endings, and with D3 chose the arrangement, and but for magnetic metals and some other magnets set the film's thinning and inner displacements and each slab's far face, which DFT holds as they are. r²SCAN+rVV10 in our DFT code (PAW, 480 eV, dipole correction) relaxed up to 6 Å on each side of the interface, and the same atoms of each slab alone, for up to three pairs of endings. The values are those of the pair with the highest work of separation less the cost of its two cuts, which is the potential's less what the bare slabs gain in DFT. Band edges are those of the unstrained bulk crystals in HSE06, plus any spin–orbit shift from r²SCAN in VASP, lined up by the atoms' potentials in each slab's middle, and followed to the interface along any field there.", "check_against_measurements": {"summary": "The valence offsets were compared with published measurements on 103 pairs, whatever face was measured, and the conduction offsets on 40, many of them derived from measured gaps. They were 0.91 and 0.93 eV off (root mean square). Half of the valence offsets were within 0.38 eV, but 19 missed by over 1 eV, and the worst by 3.9 eV. Sorted afterwards, those with a face that is said to be made neutral by a partly filled plane, or with a warning of a field, did no better than predicting no change, and those with a gap of over 6 eV were about 1.2 eV off. The work and the dipole are unchecked. About a fifth of the library was added after this comparison: most of its magnets, ordered alloys and semimetals, every crystal of over 24 atoms, and those with Pr, Nd or a noble gas.", "properties": {"valence offset": {"bar": "missed, with a mean error in a change of 0.92 eV, against a bar of 0.35 and 1.76 for predicting no change", "least_change_taken_as_resolved": "0.95 eV"}, "conduction offset": {"bar": "missed, with a mean error in a change of 0.70 eV, against a bar of 0.35 and 1.42 for predicting no change", "least_change_taken_as_resolved": "0.95 eV"}}}, "warnings": ["Only those faces of La₂SiO₅ that have small cells were tried, so it may have one of lower energy.", "Nothing tests how far the two crystals would react in time, or whether this interface could be grown. Other faces, endings or oxygen contents can give very different values."], "caution": "Some of these results are doubtful; see the notes after them.", "substrate": {"formula": "La2SiO5", "space_group": "P2_1/c", "lattice_lengths_A": [9.279, 7.502, 7.012], "face": "(010)", "cells_in_the_ending": 1, "outer_planes_before_relaxing": "O, La₂O₂ at 0.8 Å, SiO at 1.3 Å, O at 1.6 Å", "on_the_relaxed_bare_face": "each element's outermost atom lies at a depth of 0.0 Å for O, 0.9 Å for La and 1.2 Å for Si", "hse06_gap_eV": 6.24, "r2scan_rvv10_gap_without_spin_orbit_coupling_eV": 5.07, "spin_orbit_coupling_included": true, "bare_ionisation_energy_eV": 6.88, "bare_electron_affinity_eV": 0.63}, "film": {"formula": "SrMg2Sb2", "space_group": "P-3m1", "lattice_lengths_A": [4.714, 4.714, 7.824], "face": "(10-11)", "cells_in_the_ending": 1, "outer_planes_before_relaxing": "Mg, SrSb at 0.9 Å, Sb at 1.3 Å, Mg at 2.1 Å", "on_the_relaxed_bare_face": "each element's outermost atom lies at a depth of 0.0 Å for Mg, 0.4 Å for Sb and 0.8 Å for Sr", "note": "The lattice lengths are the unstrained crystal's, and the bare levels the strained film's.", "hse06_gap_eV": 1.29, "r2scan_rvv10_gap_without_spin_orbit_coupling_eV": 1.3, "spin_orbit_coupling_included": true, "bare_ionisation_energy_eV": 3.87, "bare_electron_affinity_eV": 2.57}, "fit": "3 cells of SrMg₂Sb₂(10-11) on 2 of La₂SiO₅(010), with [2-1-1-3] along [100], in 123.3 Å² and 265 atoms; the film is strained by +3.0% and −4.1% in the plane and +0.5% along its normal", "values": {"valence_offset_eV": 3.65, "conduction_offset_eV": -1.3, "work_of_separation_J_per_m2": 0.82, "shortest_distance_across_A": 2.0, "interface_dipole_eV": 0.64, "alignment": "straddling (type I), with the lower conduction edge in SrMg₂Sb₂ and the higher valence edge in SrMg₂Sb₂"}, "standard_errors": {}, "definitions": {"valence_offset_eV": "The film's valence edge less the substrate's.", "conduction_offset_eV": "The film's conduction edge less the substrate's.", "work_of_separation_J_per_m2": "The energy to part the interface into two relaxed slabs, with the film still strained.", "shortest_distance_across_A": "The shortest distance between an atom of the substrate and one of the film.", "interface_dipole_eV": "How far joining raises the film's levels against the substrate's, from where a common vacuum level puts them."}, "search": ["the learned potential PET-MAD, with D3's dispersion, relaxed 32 placings, and has a work of separation of 0.89 J/m² for this one", "La₂SiO₅ ends, before relaxing and in one cell of its face, in O, La₂O₂ at 0.8 Å, SiO at 1.3 Å, O at 1.6 Å", "SrMg₂Sb₂ ends, before relaxing and in one cell of its face, in Mg, SrSb at 0.9 Å, Sb at 1.3 Å, Mg at 2.1 Å"], "other_endings": [], "bonding": "shortest distance across 2.00 Å (Mg–O, the film's atom first); contacts within 1.17 times their covalent radii and 0.7 Å of both atoms' shortest: Mg–O 2.4 per nm² at 2.00–2.19 Å, Sr–O 1.6 per nm² at 2.35–2.49 Å, Sb–La 4.1 per nm² at 3.29–3.99 Å, Mg–La 0.8 per nm² at 3.68 Å", "structure": {"cell_A": [[-2.962, 8.794, 0.0], [-14.023, 0.0, 0.0], [0.0, 0.0, 57.6]], "symbols": "O La O O La Si O O O O Si La O O La O O La O O La Si O O O O Si La O O La O O La O O La Si O O O O Si La O O La O O La O O La Si O O O O Si La O O La O O La O O La Si O O O O Si La O O La O O La O O La Si O O O O Si La O O La O O La O O La Si O O O O Si La O O La O O La O O La Si O O O O Si La O O La O O La O O La Si O O O O Si La O O La O O La O O La Si O O O O Si La O O La O Mg Sb Sr Sb Mg Mg Sb Sr Sb Mg Mg Sb Sr Sb Mg Mg Sb Sr Sb Mg Mg Sb Sr Sb Mg Mg Sb Sr Sb Mg Mg Sb Sr Sb Mg Mg Sb Sr Sb Mg Mg Sb Sr Sb Mg Mg Sb Sr Sb Mg Mg Sb Sr Sb Mg Mg Sb Sr Sb Mg Mg Sb Sr Sb Mg Mg Sb Sr Sb Mg Mg Sb Sr Sb Mg Mg Sb Sr Sb Mg Mg Sb Sr Sb Mg Mg Sb Sr Sb Mg Mg Sb Sr Sb Mg Mg Sb Sr Sb Mg Mg Sb Sr Sb Mg", "substrate_atoms": 160, "positions_from_the_learned_potential_A": [[-7.29, 3.74, 7.12], [-6.09, 5.48, 8.17], [-14.21, 1.08, 7.91], [-5.99, 7.81, 7.91], [-8.11, 8.63, 7.96], [-7.39, 2.65, 8.27], [-8.26, 6.3, 8.35], [-3.75, 5.42, 8.7], [-6.21, 3.13, 9.33], [-1.72, 2.62, 9.27], [-2.46, 6.11, 9.42], [-1.85, 0.14, 9.6], [-4.22, 0.94, 9.72], [-9.67, 7.7, 9.83], [-3.92, 3.39, 10.11], [-2.1, 5.21, 10.72], [-5.68, 5.25, 10.76], [-7.49, 3.4, 11.48], [-6.06, 7.77, 11.61], [-0.67, 1.0, 11.64], [-5.44, 0.08, 11.66], [-5.89, 6.2, 12.04], [-5.29, 2.57, 12.09], [-2.82, 3.19, 12.35], [-7.14, 5.59, 12.89], [-4.66, 6.22, 13.14], [-4.1, 2.63, 13.2], [-4.57, 8.69, 13.55], [-9.31, 7.8, 13.56], [-3.9, 1.05, 13.61], [-2.47, 5.37, 13.77], [-4.34, 3.58, 14.47], [-7.84, 3.58, 14.51], [-5.97, 5.37, 15.21], [-0.39, 1.05, 15.37], [-5.81, 7.8, 15.42], [-8.07, 8.69, 15.43], [-7.6, 2.63, 15.78], [-8.17, 6.22, 15.83], [-3.64, 5.59, 16.08], [-6.34, 3.2, 16.65], [-1.8, 2.58, 16.9], [-2.37, 6.17, 16.95], [-1.9, 0.1, 17.3], [-4.17, 0.99, 17.31], [-9.58, 7.74, 17.36], [-4.0, 3.42, 17.52], [-2.13, 5.21, 18.22], [-5.64, 5.21, 18.26], [-7.51, 3.42, 18.96], [-6.07, 7.74, 19.12], [-0.66, 0.99, 19.17], [-5.41, 0.1, 19.18], [-5.88, 6.17, 19.53], [-5.31, 2.58, 19.58], [-2.83, 3.2, 19.83], [-7.17, 5.65, 20.39], [-4.68, 6.21, 20.65], [-4.08, 2.58, 20.68], [-4.51, 8.71, 21.09], [-9.32, 7.75, 21.07], [-3.89, 1.02, 21.1], [-2.49, 5.37, 21.21], [-4.31, 3.5, 21.98], [-7.69, 3.52, 21.84], [-6.03, 5.34, 22.6], [-14.28, 1.07, 22.88], [-5.71, 7.82, 23.04], [-8.02, 8.57, 22.95], [-7.49, 2.64, 23.18], [-8.26, 6.09, 23.5], [-3.78, 5.53, 23.48], [-6.29, 3.34, 24.05], [-1.82, 2.42, 24.26], [-2.53, 6.12, 24.38], [-1.81, 0.1, 24.9], [-4.21, 0.79, 24.89], [-9.58, 7.79, 24.93], [-3.93, 3.24, 24.65], [-2.42, 5.06, 25.57], [-14.3, 3.74, 7.12], [-13.11, 5.48, 8.17], [-7.19, 1.08, 7.91], [-13.0, 7.81, 7.91], [-15.13, 8.63, 7.96], [-14.4, 2.65, 8.27], [-15.27, 6.3, 8.35], [-10.76, 5.42, 8.7], [-13.22, 3.13, 9.33], [-8.73, 2.62, 9.27], [-9.47, 6.11, 9.42], [-8.86, 0.14, 9.6], [-11.23, 0.94, 9.72], [-2.66, 7.7, 9.83], [-10.93, 3.39, 10.11], [-9.12, 5.21, 10.72], [-12.69, 5.25, 10.76], [-14.5, 3.4, 11.48], [-13.08, 7.77, 11.61], [-7.68, 1.0, 11.64], [-12.45, 0.08, 11.66], [-12.9, 6.2, 12.04], [-12.31, 2.57, 12.09], [-9.83, 3.19, 12.35], [-14.15, 5.59, 12.89], [-11.68, 6.22, 13.14], [-11.11, 2.63, 13.2], [-11.58, 8.69, 13.55], [-16.33, 7.8, 13.56], [-10.91, 1.05, 13.61], [-9.48, 5.37, 13.77], [-11.35, 3.58, 14.47], [-14.85, 3.58, 14.51], [-12.98, 5.37, 15.21], [-7.41, 1.05, 15.37], [-12.82, 7.8, 15.42], [-15.08, 8.69, 15.43], [-14.61, 2.63, 15.78], [-15.18, 6.22, 15.83], [-10.65, 5.59, 16.08], [-13.35, 3.2, 16.65], [-8.82, 2.58, 16.9], [-9.38, 6.17, 16.95], [-8.91, 0.1, 17.3], [-11.18, 0.99, 17.31], [-16.59, 7.74, 17.36], [-11.01, 3.42, 17.52], [-9.14, 5.21, 18.22], [-12.65, 5.21, 18.26], [-14.52, 3.42, 18.96], [-13.09, 7.74, 19.12], [-7.67, 0.99, 19.17], [-12.42, 0.1, 19.18], [-12.89, 6.17, 19.53], [-12.32, 2.58, 19.58], [-9.84, 3.2, 19.83], [-14.17, 5.61, 20.38], [-11.69, 6.22, 20.64], [-11.1, 2.61, 20.69], [-11.56, 8.73, 21.07], [-16.31, 7.78, 21.1], [-10.92, 1.05, 21.14], [-9.5, 5.38, 21.24], [-11.3, 3.58, 21.97], [-14.9, 3.54, 21.95], [-13.07, 5.41, 22.6], [-7.19, 1.04, 22.88], [-12.82, 7.87, 22.99], [-15.12, 8.63, 23.09], [-14.57, 2.65, 23.26], [-15.27, 6.15, 23.33], [-10.8, 5.83, 23.42], [-13.3, 3.37, 23.98], [-8.89, 2.48, 23.98], [-9.6, 6.19, 24.48], [-8.81, 0.16, 24.75], [-11.01, 0.95, 24.99], [-2.75, 7.69, 24.71], [-10.98, 3.27, 24.55], [-9.87, 5.13, 25.66], [-1.32, 2.42, 50.48], [-12.96, 0.99, 50.09], [-4.03, 7.36, 49.71], [-15.54, 5.0, 49.54], [-13.14, 3.63, 48.65], [-12.88, 0.58, 47.24], [-4.09, 7.92, 46.42], [-15.6, 5.49, 46.14], [-13.11, 3.09, 45.85], [-1.37, 1.67, 45.04], [-4.03, 7.46, 43.59], [-15.66, 6.04, 42.78], [-13.15, 3.63, 42.49], [-1.29, 1.21, 42.21], [-15.88, 8.58, 41.4], [-15.58, 5.58, 39.95], [-13.19, 4.16, 39.14], [-1.33, 1.74, 38.86], [-15.8, 8.12, 38.57], [-4.06, 6.7, 37.76], [-13.11, 3.7, 36.31], [-1.37, 2.28, 35.5], [-15.84, 8.66, 35.22], [-3.98, 6.24, 34.93], [-15.61, 4.82, 34.13], [-1.29, 1.82, 32.67], [-12.92, 0.4, 31.86], [-4.06, 6.79, 31.53], [-1.51, 4.36, 31.28], [-13.1, 2.95, 30.46], [-15.77, 8.6, 29.05], [-4.24, 7.45, 28.15], [-15.7, 4.99, 27.79], [-13.11, 2.61, 27.61], [-1.41, 1.45, 28.32], [-10.67, 2.42, 50.48], [-8.29, 0.99, 50.09], [-13.37, 7.36, 49.71], [-10.87, 5.0, 49.54], [-8.47, 3.63, 48.65], [-8.2, 0.58, 47.24], [-13.44, 7.92, 46.42], [-10.92, 5.49, 46.14], [-8.43, 3.09, 45.85], [-10.71, 1.67, 45.04], [-13.38, 7.46, 43.59], [-10.98, 6.04, 42.78], [-8.47, 3.63, 42.49], [-10.64, 1.21, 42.21], [-11.21, 8.58, 41.4], [-10.91, 5.58, 39.95], [-8.51, 4.16, 39.14], [-10.68, 1.74, 38.86], [-11.13, 8.12, 38.57], [-13.41, 6.7, 37.76], [-8.43, 3.7, 36.31], [-10.71, 2.28, 35.5], [-11.17, 8.66, 35.22], [-13.33, 6.24, 34.93], [-10.94, 4.82, 34.13], [-10.64, 1.82, 32.67], [-8.24, 0.4, 31.86], [-13.35, 6.78, 31.49], [-10.85, 4.35, 31.31], [-8.52, 2.83, 30.36], [-11.08, 8.71, 28.98], [-13.38, 7.26, 28.07], [-10.79, 4.92, 27.94], [-8.4, 2.31, 27.49], [-10.94, 0.99, 27.01], [-5.99, 2.42, 50.48], [-3.61, 0.99, 50.09], [-8.7, 7.36, 49.71], [-6.19, 5.0, 49.54], [-3.79, 3.63, 48.65], [-3.53, 0.58, 47.24], [-8.76, 7.92, 46.42], [-6.25, 5.49, 46.14], [-3.76, 3.09, 45.85], [-6.04, 1.67, 45.04], [-8.7, 7.46, 43.59], [-6.31, 6.04, 42.78], [-3.8, 3.63, 42.49], [-5.96, 1.21, 42.21], [-6.53, 8.58, 41.4], [-6.23, 5.58, 39.95], [-3.84, 4.16, 39.14], [-6.0, 1.74, 38.86], [-6.46, 8.12, 38.57], [-8.74, 6.7, 37.76], [-3.76, 3.7, 36.31], [-6.04, 2.28, 35.5], [-6.49, 8.66, 35.22], [-8.66, 6.24, 34.93], [-6.26, 4.82, 34.13], [-5.96, 1.82, 32.67], [-3.57, 0.4, 31.86], [-8.73, 6.78, 31.63], [-6.27, 4.35, 31.32], [-3.85, 2.99, 30.58], [-6.68, 8.66, 29.16], [-8.74, 7.19, 28.4], [-6.4, 4.88, 28.06], [-3.96, 2.46, 27.83], [-5.46, 0.16, 26.31]], "relaxed_positions_A": [[-7.29, 3.74, 7.12], [-6.09, 5.48, 8.17], [-14.21, 1.08, 7.91], [-5.99, 7.81, 7.91], [-8.11, 8.63, 7.96], [-7.39, 2.65, 8.27], [-8.26, 6.3, 8.35], [-3.75, 5.42, 8.7], [-6.21, 3.13, 9.33], [-1.72, 2.62, 9.27], [-2.46, 6.11, 9.42], [-1.85, 0.14, 9.6], [-4.22, 0.94, 9.72], [-9.67, 7.7, 9.83], [-3.92, 3.39, 10.11], [-2.1, 5.21, 10.72], [-5.68, 5.25, 10.76], [-7.49, 3.4, 11.48], [-6.06, 7.77, 11.61], [-0.67, 1.0, 11.64], [-5.44, 0.08, 11.66], [-5.89, 6.2, 12.04], [-5.29, 2.57, 12.09], [-2.82, 3.19, 12.35], [-7.14, 5.59, 12.89], [-4.66, 6.22, 13.14], [-4.1, 2.63, 13.2], [-4.57, 8.69, 13.55], [-9.31, 7.8, 13.56], [-3.9, 1.05, 13.61], [-2.47, 5.37, 13.77], [-4.34, 3.58, 14.47], [-7.84, 3.58, 14.51], [-5.97, 5.37, 15.21], [-0.39, 1.05, 15.37], [-5.81, 7.8, 15.42], [-8.07, 8.69, 15.43], [-7.6, 2.63, 15.78], [-8.17, 6.22, 15.83], [-3.64, 5.59, 16.08], [-6.34, 3.2, 16.65], [-1.8, 2.58, 16.9], [-2.37, 6.17, 16.95], [-1.9, 0.1, 17.3], [-4.17, 0.99, 17.31], [-9.58, 7.74, 17.36], [-4.0, 3.42, 17.52], [-2.13, 5.21, 18.22], [-5.64, 5.21, 18.26], [-7.51, 3.42, 18.96], [-6.07, 7.74, 19.12], [-0.66, 0.99, 19.17], [-5.41, 0.1, 19.18], [-5.88, 6.17, 19.53], [-5.31, 2.58, 19.58], [-2.83, 3.2, 19.83], [-7.17, 5.64, 20.38], [-4.67, 6.21, 20.64], [-4.08, 2.59, 20.69], [-4.51, 8.71, 21.1], [-9.32, 7.75, 21.05], [-3.89, 1.01, 21.1], [-2.49, 5.36, 21.23], [-4.3, 3.52, 21.98], [-7.69, 3.51, 21.8], [-6.03, 5.34, 22.6], [-14.26, 1.07, 22.85], [-5.72, 7.81, 23.05], [-8.04, 8.56, 22.96], [-7.5, 2.64, 23.15], [-8.26, 6.08, 23.5], [-3.78, 5.54, 23.48], [-6.31, 3.36, 24.02], [-1.84, 2.41, 24.21], [-2.54, 6.12, 24.4], [-1.82, 0.1, 24.88], [-4.23, 0.81, 24.87], [-9.58, 7.79, 24.93], [-3.93, 3.24, 24.66], [-2.45, 5.05, 25.58], [-14.3, 3.74, 7.12], [-13.11, 5.48, 8.17], [-7.19, 1.08, 7.91], [-13.0, 7.81, 7.91], [-15.13, 8.63, 7.96], [-14.4, 2.65, 8.27], [-15.27, 6.3, 8.35], [-10.76, 5.42, 8.7], [-13.22, 3.13, 9.33], [-8.73, 2.62, 9.27], [-9.47, 6.11, 9.42], [-8.86, 0.14, 9.6], [-11.23, 0.94, 9.72], [-2.66, 7.7, 9.83], [-10.93, 3.39, 10.11], [-9.12, 5.21, 10.72], [-12.69, 5.25, 10.76], [-14.5, 3.4, 11.48], [-13.08, 7.77, 11.61], [-7.68, 1.0, 11.64], [-12.45, 0.08, 11.66], [-12.9, 6.2, 12.04], [-12.31, 2.57, 12.09], [-9.83, 3.19, 12.35], [-14.15, 5.59, 12.89], [-11.68, 6.22, 13.14], [-11.11, 2.63, 13.2], [-11.58, 8.69, 13.55], [-16.33, 7.8, 13.56], [-10.91, 1.05, 13.61], [-9.48, 5.37, 13.77], [-11.35, 3.58, 14.47], [-14.85, 3.58, 14.51], [-12.98, 5.37, 15.21], [-7.41, 1.05, 15.37], [-12.82, 7.8, 15.42], [-15.08, 8.69, 15.43], [-14.61, 2.63, 15.78], [-15.18, 6.22, 15.83], [-10.65, 5.59, 16.08], [-13.35, 3.2, 16.65], [-8.82, 2.58, 16.9], [-9.38, 6.17, 16.95], [-8.91, 0.1, 17.3], [-11.18, 0.99, 17.31], [-16.59, 7.74, 17.36], [-11.01, 3.42, 17.52], [-9.14, 5.21, 18.22], [-12.65, 5.21, 18.26], [-14.52, 3.42, 18.96], [-13.09, 7.74, 19.12], [-7.67, 0.99, 19.17], [-12.42, 0.1, 19.18], [-12.89, 6.17, 19.53], [-12.32, 2.58, 19.58], [-9.84, 3.2, 19.83], [-14.17, 5.6, 20.37], [-11.69, 6.22, 20.64], [-11.1, 2.6, 20.7], [-11.57, 8.72, 21.08], [-16.31, 7.79, 21.08], [-10.92, 1.04, 21.14], [-9.5, 5.37, 21.26], [-11.29, 3.58, 21.97], [-14.88, 3.54, 21.91], [-13.07, 5.4, 22.61], [-7.19, 1.04, 22.85], [-12.82, 7.87, 23.0], [-15.12, 8.62, 23.11], [-14.56, 2.65, 23.23], [-15.28, 6.14, 23.35], [-10.8, 5.81, 23.43], [-13.31, 3.37, 23.97], [-8.91, 2.47, 23.95], [-9.59, 6.19, 24.5], [-8.81, 0.16, 24.77], [-11.03, 0.96, 24.97], [-2.75, 7.69, 24.72], [-10.96, 3.28, 24.57], [-9.87, 5.14, 25.68], [-1.33, 2.39, 50.51], [-12.97, 0.96, 50.12], [-4.03, 7.33, 49.73], [-15.55, 4.97, 49.57], [-13.15, 3.6, 48.67], [-12.89, 0.55, 47.26], [-4.1, 7.89, 46.45], [-15.6, 5.46, 46.17], [-13.12, 3.06, 45.88], [-1.38, 1.64, 45.07], [-4.04, 7.44, 43.61], [-15.67, 6.02, 42.81], [-13.16, 3.6, 42.52], [-1.3, 1.18, 42.24], [-15.89, 8.56, 41.43], [-15.59, 5.55, 39.98], [-13.2, 4.13, 39.17], [-1.34, 1.72, 38.88], [-15.81, 8.09, 38.6], [-4.07, 6.68, 37.79], [-13.12, 3.67, 36.34], [-1.38, 2.25, 35.53], [-15.85, 8.63, 35.24], [-3.99, 6.21, 34.96], [-15.62, 4.79, 34.15], [-1.3, 1.79, 32.7], [-12.93, 0.37, 31.89], [-4.07, 6.76, 31.58], [-1.53, 4.34, 31.29], [-13.12, 2.94, 30.5], [-15.78, 8.59, 29.06], [-4.26, 7.43, 28.13], [-15.73, 4.98, 27.81], [-13.12, 2.59, 27.63], [-1.42, 1.43, 28.3], [-10.68, 2.39, 50.51], [-8.29, 0.96, 50.12], [-13.38, 7.33, 49.73], [-10.88, 4.97, 49.57], [-8.48, 3.6, 48.67], [-8.21, 0.55, 47.26], [-13.45, 7.89, 46.45], [-10.93, 5.46, 46.17], [-8.44, 3.06, 45.88], [-10.72, 1.64, 45.07], [-13.39, 7.44, 43.61], [-10.99, 6.02, 42.81], [-8.48, 3.6, 42.52], [-10.65, 1.18, 42.24], [-11.22, 8.56, 41.43], [-10.92, 5.55, 39.98], [-8.52, 4.13, 39.17], [-10.69, 1.72, 38.88], [-11.14, 8.09, 38.6], [-13.42, 6.68, 37.79], [-8.44, 3.67, 36.34], [-10.72, 2.25, 35.53], [-11.18, 8.63, 35.24], [-13.34, 6.21, 34.96], [-10.95, 4.79, 34.15], [-10.65, 1.79, 32.7], [-8.25, 0.37, 31.89], [-13.36, 6.75, 31.53], [-10.85, 4.32, 31.32], [-8.53, 2.81, 30.39], [-11.09, 8.68, 28.99], [-13.38, 7.23, 28.02], [-10.79, 4.89, 27.98], [-8.42, 2.29, 27.48], [-10.98, 0.95, 26.98], [-6.0, 2.39, 50.51], [-3.62, 0.96, 50.12], [-8.71, 7.33, 49.73], [-6.2, 4.97, 49.57], [-3.8, 3.6, 48.67], [-3.54, 0.55, 47.26], [-8.77, 7.89, 46.45], [-6.26, 5.46, 46.17], [-3.77, 3.06, 45.88], [-6.05, 1.64, 45.07], [-8.71, 7.44, 43.61], [-6.32, 6.02, 42.81], [-3.81, 3.6, 42.52], [-5.97, 1.18, 42.24], [-6.54, 8.56, 41.43], [-6.24, 5.55, 39.98], [-3.85, 4.13, 39.17], [-6.01, 1.72, 38.88], [-6.46, 8.09, 38.6], [-8.74, 6.68, 37.79], [-3.77, 3.67, 36.34], [-6.05, 2.25, 35.53], [-6.5, 8.63, 35.24], [-8.67, 6.21, 34.96], [-6.27, 4.79, 34.15], [-5.97, 1.79, 32.7], [-3.58, 0.37, 31.89], [-8.74, 6.76, 31.66], [-6.28, 4.32, 31.34], [-3.87, 2.96, 30.62], [-6.68, 8.64, 29.19], [-8.73, 7.18, 28.38], [-6.4, 4.84, 28.11], [-3.97, 2.45, 27.86], [-5.47, 0.23, 26.33]], "largest_force_eV_per_A": 0.079}, "notes_on_the_results": {"warnings": ["The joined cell has rearranged, moving an atom of Mg in SrMg₂Sb₂ by 1.5 Å, and another search could end elsewhere."]}, "run_times": ["structure search with the learned potential PET-MAD and D3 (265 atoms): 794 s on 16 vCPUs (AMD EPYC).", "r²SCAN+rVV10 potentials and edges of a bulk crystal in our DFT code, 2 runs (5 to 32 atoms): 6 to 19 s each on 16 vCPUs (AMD EPYC, Intel Xeon).", "HSE06 band edges of a bulk crystal in our DFT code (32 atoms): 12 s on 60 vCPUs (AMD EPYC).", "HSE06 band edges of a bulk crystal in our DFT code (5 atoms): 12 s on 16 vCPUs (AMD EPYC).", "r²SCAN+rVV10 relaxation of a slab in our DFT code, 3 runs (105 to 265 atoms): 124 to 2,222 s each on 16 vCPUs (AMD EPYC).", "r²SCAN+rVV10 single point of a slab in our DFT code (265 atoms): 521 s on 60 vCPUs (Intel Xeon).", "r²SCAN+rVV10 single point of a slab in our DFT code, 2 runs (105 to 160 atoms): 128 to 200 s each on 16 vCPUs (AMD EPYC, Intel Xeon)."]}